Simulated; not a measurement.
{"material": "amorphous Al₅₇Si₃₄Sc₉ oxide", "family": "silicate, aluminate and oxynitride glasses", "design": {"Al": 57, "Mg": 0, "Sr": 0, "La": 0, "Y": 0, "Sc": 9, "Ta": 0, "Ti": 0, "nitrogen": 0}, "nominal_atomic_percent": {"Al": 21.35, "Si": 12.73, "Sc": 3.37, "O": 62.55}, "method": "One small cell of this glass, which a learned potential quenched from the melt. r²SCAN in the DFT code relaxed the atoms without spin, in a cell whose volume the potential had set, and HSE06 was run on the result. A gap lies between a cell's highest filled and lowest empty levels at Γ, so tail and defect states count. The formation energy is from the elements' crystals and O₂ and N₂ molecules, with no correction. The quench is many orders of magnitude faster than any real melt's, and the glass has no hydrogen or pores, so a deposited film may be denser or lighter. This composition may crystallise or unmix when it is really melted.", "check_against_measurements": "None of these values has been checked against measurements.", "atoms_in_the_cell": {"Al": 17, "O": 50, "Sc": 3, "Si": 10}, "shows_crystalline_order": false, "formation_energy_ev_per_atom": -3.101, "r2scan_gap_ev": 3.683, "hse06_gap_ev": 5.143, "relaxation": {"converged": true, "steps": 7, "energy_change_ev": -0.098, "largest_force_left_ev_per_angstrom": 0.028}, "structure_from_the_learned_potential": {"cubic_cell_side_angstrom": 10.056, "positions_angstrom": {"Al": [[9.421, 6.751, 2.267], [4.468, 8.738, 8.927], [7.511, 8.81, 6.946], [3.9, 5.911, 0.437], [9.263, 4.125, 9.412], [8.845, 1.858, 7.648], [8.946, 9.785, 9.204], [4.818, 8.368, 6.153], [8.307, 2.078, 4.593], [4.659, 5.178, 4.096], [6.191, 3.176, 8.915], [4.336, 3.098, 1.505], [1.769, 8.26, 0.441], [1.417, 5.035, 4.208], [6.705, 0.063, 4.13], [1.599, 0.107, 8.319], [4.959, 2.612, 4.818]], "O": [[2.813, 1.595, 8.376], [3.041, 5.747, 3.975], [6.172, 9.785, 2.56], [3.056, 1.786, 1.452], [4.308, 9.695, 7.363], [3.074, 4.929, 7.614], [0.166, 7.126, 0.679], [2.827, 7.018, 1.291], [8.956, 2.509, 6.092], [3.371, 8.688, 4.941], [3.891, 1.653, 5.794], [5.612, 5.561, 0.906], [5.419, 2.085, 7.824], [8.083, 5.652, 2.058], [8.798, 8.232, 5.893], [4.628, 3.51, 3.259], [4.608, 6.597, 6.182], [6.079, 8.026, 7.689], [1.979, 9.297, 1.907], [0.877, 8.89, 4.417], [4.922, 4.231, 5.644], [0.452, 8.871, 9.214], [5.663, 2.879, 0.455], [8.773, 8.101, 3.162], [5.471, 9.53, 0.019], [0.125, 1.212, 8.739], [8.015, 3.054, 8.743], [0.596, 1.44, 1.934], [1.646, 0.027, 6.572], [8.376, 8.008, 8.628], [1.075, 5.044, 5.907], [8.035, 0.285, 7.72], [6.503, 1.797, 4.569], [8.522, 0.271, 4.34], [0.761, 4.005, 8.448], [8.637, 5.736, 9.223], [4.441, 6.96, 9.184], [0.043, 3.6, 0.813], [8.711, 2.838, 3.109], [0.869, 6.535, 8.166], [6.276, 9.121, 5.474], [1.161, 3.634, 3.249], [2.348, 0.859, 3.921], [2.767, 9.118, 9.297], [0.715, 6.367, 3.294], [5.756, 4.85, 8.107], [5.799, 6.287, 3.401], [6.83, 7.665, 1.105], [3.245, 4.235, 0.523], [8.039, 9.969, 0.601]], "Sc": [[2.394, 7.548, 3.265], [6.562, 6.649, 9.102], [1.916, 2.84, 9.84]], "Si": [[2.044, 0.821, 2.324], [2.127, 9.777, 5.093], [1.436, 5.159, 7.45], [0.043, 2.946, 2.34], [4.574, 5.2, 6.986], [9.69, 7.098, 9.12], [6.605, 6.266, 2.008], [6.636, 9.349, 1.094], [9.274, 8.826, 4.491], [4.114, 1.297, 7.358]]}}, "structure_relaxed_by_dft": {"cubic_cell_side_angstrom": 10.056, "positions_angstrom": {"Al": [[9.393, 6.772, 2.275], [4.451, 8.785, 8.973], [7.52, 8.813, 6.903], [3.914, 5.924, 0.426], [9.267, 4.09, 9.426], [8.848, 1.843, 7.633], [8.939, 9.765, 9.193], [4.833, 8.362, 6.154], [8.318, 2.096, 4.596], [4.643, 5.183, 4.094], [6.194, 3.151, 8.938], [4.343, 3.073, 1.51], [1.74, 8.275, 0.442], [1.401, 5.028, 4.2], [6.721, 0.074, 4.116], [1.595, 0.105, 8.305], [4.97, 2.618, 4.829]], "O": [[2.829, 1.603, 8.372], [3.022, 5.751, 3.968], [6.164, 9.821, 2.547], [3.012, 1.793, 1.444], [4.316, 9.688, 7.384], [3.07, 4.907, 7.628], [0.154, 7.135, 0.69], [2.808, 7.017, 1.265], [8.977, 2.522, 6.092], [3.39, 8.689, 4.942], [3.908, 1.653, 5.8], [5.604, 5.548, 0.915], [5.435, 2.088, 7.812], [8.06, 5.672, 2.094], [8.836, 8.248, 5.892], [4.611, 3.504, 3.265], [4.555, 6.597, 6.199], [6.109, 7.997, 7.638], [1.96, 9.294, 1.907], [0.898, 8.888, 4.405], [4.918, 4.244, 5.642], [0.444, 8.829, 9.168], [5.663, 2.829, 0.468], [8.772, 8.129, 3.158], [5.506, 9.593, 10.046], [0.128, 1.189, 8.734], [8.018, 3.029, 8.756], [0.546, 1.391, 2.022], [1.65, 0.023, 6.561], [8.355, 7.981, 8.655], [1.071, 5.027, 5.905], [8.036, 0.27, 7.713], [6.51, 1.807, 4.574], [8.531, 0.287, 4.35], [0.764, 3.987, 8.44], [8.666, 5.71, 9.248], [4.463, 7.011, 9.204], [0.077, 3.548, 0.808], [8.7, 2.883, 3.115], [0.874, 6.519, 8.162], [6.28, 9.127, 5.457], [1.166, 3.624, 3.244], [2.365, 0.849, 3.92], [2.756, 9.16, 9.332], [0.703, 6.372, 3.291], [5.735, 4.844, 8.127], [5.762, 6.302, 3.396], [6.794, 7.68, 1.108], [3.263, 4.236, 0.516], [8.069, 9.96, 0.608]], "Sc": [[2.372, 7.532, 3.237], [6.573, 6.68, 9.088], [1.97, 2.884, 9.791]], "Si": [[2.023, 0.815, 2.334], [2.148, 9.767, 5.092], [1.432, 5.145, 7.441], [0.036, 2.92, 2.349], [4.572, 5.201, 6.995], [9.687, 7.088, 9.124], [6.578, 6.28, 2.007], [6.65, 9.373, 1.084], [9.294, 8.849, 4.482], [4.132, 1.294, 7.359]]}}, "run_times": ["a learned potential's quench at 7 K/ps in LAMMPS, 4 melts to a run, 4 runs (398 to 403 atoms): 3,480 to 5,229 s each on 4 vCPUs (AMD EPYC, Intel Xeon).", "a learned potential's quench of 6 small cells in LAMMPS (80 atoms): 255 s on 4 vCPUs (AMD EPYC).", "r²SCAN relaxation, 6 runs (80 to 83 atoms): 16 to 35 s each on 16 vCPUs (AMD EPYC).", "r²SCAN single point, 6 runs (80 to 83 atoms): 5 to 15 s each on 16 vCPUs (AMD EPYC, Intel Xeon).", "HSE06 single point, 6 runs (80 to 83 atoms): 10 to 22 s each on 16 vCPUs (AMD EPYC, Intel Xeon)."]}